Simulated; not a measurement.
{"series": "Ordered monolayers: R–OH → RO* + H*; bare anatase TiO₂(101); 5.17 molecules per nm²", "what_changes": "the tail", "about": "These values are gathered from the members' own records, and the series may have further members that aren't given here. A pair of members is compared in the methods that have both. The methods disagree on it if two put it in opposite orders, each by more than any stated margin, and it's otherwise too close to tell if one is within that margin. Signs are counted likewise. A percentage is null where the mean size is within the margin. Agreement between methods doesn't show that they're right.", "quantities": [{"quantity": "the energy of the equation, per molecule, in eV", "methods_and_checks": ["Plane-wave PAW DFT in VASP 6.6.1, at 0 K with no vibrations. rev-vdW-DF2 relaxed the structures, and r²SCAN+rVV10, optB88-vdW and BEEF-vdW are single points on those. These calculations missed our marks against measured monolayers, as their changes of work function are off by 69 to 87%, mostly too negative, and their energies are unchecked. A second, harder search of 55 random layers found a packing over 0.1 eV lower for 3 of them, by up to 0.3 eV (16%). It moved their changes of work function, which depend strongly on the packing, by about 0.14 eV (12%) on average, and by up to 1.6 eV."], "members": [{"member": "R = butyl", "note": "Protons moved as it relaxed. In each cell the molecules have given 1 to the face, where by the equation they give 2. The values are of the relaxed structure.", "rev-vdW-DF2": -1.18, "r²SCAN+rVV10": -1.3, "optB88-vdW": -1.4, "BEEF-vdW": -0.85}, {"member": "R = phenyl", "rev-vdW-DF2": -1.03, "r²SCAN+rVV10": -1.22, "optB88-vdW": -1.27, "BEEF-vdW": -0.64}, {"member": "R = octyl", "note": "Protons moved as it relaxed. In each cell the molecules have given 1 to the face, where by the equation they give 2. The values are of the relaxed structure.", "rev-vdW-DF2": -1.54, "r²SCAN+rVV10": -1.66, "optB88-vdW": -1.91, "BEEF-vdW": -1.1}, {"member": "R = dodecyl", "note": "Protons moved as it relaxed. In each cell the molecules have given 1 to the face, where by the equation they give 2. The values are of the relaxed structure.", "rev-vdW-DF2": -1.9, "r²SCAN+rVV10": -2.02, "optB88-vdW": -2.4, "BEEF-vdW": -1.38}, {"member": "R = octadecyl", "note": "Protons moved as it relaxed. In each cell the molecules have given 1 to the face, where by the equation they give 2. The values are of the relaxed structure.", "rev-vdW-DF2": -2.43, "r²SCAN+rVV10": -2.57, "optB88-vdW": -3.14, "BEEF-vdW": -1.74}], "agreement": {"margin": 0.1, "all methods": {"on_each_member's_sign": {"agree": 5, "disagree": 0}, "on_each_pair's_order": {"agree": 9, "disagree": 0, "too_close_to_tell": 1}}, "r²SCAN+rVV10 against rev-vdW-DF2": {"on_each_member's_sign": {"agree": 5, "disagree": 0}, "on_each_pair's_order": {"agree": 9, "disagree": 0, "too_close_to_tell": 1}, "mean_difference": -0.138, "mean_absolute_difference_as_percent_of_the_mean_size": 8.5, "mean_absolute_difference_in_changes_between_members_as_percent_of_their_mean_size": 4.5}, "optB88-vdW against rev-vdW-DF2": {"on_each_member's_sign": {"agree": 5, "disagree": 0}, "on_each_pair's_order": {"agree": 10, "disagree": 0}, "mean_difference": -0.408, "mean_absolute_difference_as_percent_of_the_mean_size": 25.2, "mean_absolute_difference_in_changes_between_members_as_percent_of_their_mean_size": 35.2}, "BEEF-vdW against rev-vdW-DF2": {"on_each_member's_sign": {"agree": 5, "disagree": 0}, "on_each_pair's_order": {"agree": 10, "disagree": 0}, "mean_difference": 0.474, "mean_absolute_difference_as_percent_of_the_mean_size": 29.3, "mean_absolute_difference_in_changes_between_members_as_percent_of_their_mean_size": 24.1}}}, {"quantity": "the change of work function, in eV", "methods_and_checks": ["Plane-wave PAW DFT in VASP 6.6.1, at 0 K with no vibrations. rev-vdW-DF2 relaxed the structures, and r²SCAN+rVV10, optB88-vdW and BEEF-vdW are single points on those. These calculations missed our marks against measured monolayers, as their changes of work function are off by 69 to 87%, mostly too negative, and their energies are unchecked. A second, harder search of 55 random layers found a packing over 0.1 eV lower for 3 of them, by up to 0.3 eV (16%). It moved their changes of work function, which depend strongly on the packing, by about 0.14 eV (12%) on average, and by up to 1.6 eV."], "members": [{"member": "R = butyl", "note": "Protons moved as it relaxed. In each cell the molecules have given 1 to the face, where by the equation they give 2. The values are of the relaxed structure.", "rev-vdW-DF2": -1.85, "r²SCAN+rVV10": -1.82, "optB88-vdW": -1.85, "BEEF-vdW": -1.79}, {"member": "R = phenyl", "rev-vdW-DF2": -1.68, "r²SCAN+rVV10": -1.57, "optB88-vdW": -1.68, "BEEF-vdW": -1.59}, {"member": "R = octyl", "note": "Protons moved as it relaxed. In each cell the molecules have given 1 to the face, where by the equation they give 2. The values are of the relaxed structure.", "rev-vdW-DF2": -1.78, "r²SCAN+rVV10": -1.75, "optB88-vdW": -1.78, "BEEF-vdW": -1.72}, {"member": "R = dodecyl", "note": "Protons moved as it relaxed. In each cell the molecules have given 1 to the face, where by the equation they give 2. The values are of the relaxed structure.", "rev-vdW-DF2": -1.82, "r²SCAN+rVV10": -1.79, "optB88-vdW": -1.82, "BEEF-vdW": -1.76}, {"member": "R = octadecyl", "note": "Protons moved as it relaxed. In each cell the molecules have given 1 to the face, where by the equation they give 2. The values are of the relaxed structure.", "rev-vdW-DF2": -1.77, "r²SCAN+rVV10": -1.74, "optB88-vdW": -1.77, "BEEF-vdW": -1.7}], "agreement": {"margin": 0.3, "all methods": {"on_each_member's_sign": {"agree": 5, "disagree": 0}, "on_each_pair's_order": {"agree": 0, "disagree": 0, "too_close_to_tell": 10}}, "r²SCAN+rVV10 against rev-vdW-DF2": {"on_each_member's_sign": {"agree": 5, "disagree": 0}, "on_each_pair's_order": {"agree": 0, "disagree": 0, "too_close_to_tell": 10}, "mean_difference": 0.046, "mean_absolute_difference_as_percent_of_the_mean_size": 2.6, "mean_absolute_difference_in_changes_between_members_as_percent_of_their_mean_size": null}, "optB88-vdW against rev-vdW-DF2": {"on_each_member's_sign": {"agree": 5, "disagree": 0}, "on_each_pair's_order": {"agree": 0, "disagree": 0, "too_close_to_tell": 10}, "mean_difference": 0.0, "mean_absolute_difference_as_percent_of_the_mean_size": 0.0, "mean_absolute_difference_in_changes_between_members_as_percent_of_their_mean_size": null}, "BEEF-vdW against rev-vdW-DF2": {"on_each_member's_sign": {"agree": 5, "disagree": 0}, "on_each_pair's_order": {"agree": 0, "disagree": 0, "too_close_to_tell": 10}, "mean_difference": 0.068, "mean_absolute_difference_as_percent_of_the_mean_size": 3.8, "mean_absolute_difference_in_changes_between_members_as_percent_of_their_mean_size": null}}}]}